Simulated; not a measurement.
{"material": "I4/mcm Fe₂B(001) on P2₁/c La₂SiO₅(100)", "family": "metals on semiconductors and insulators", "design": {"substrate": "La2SiO5", "film": "Fe2B", "fit": 1}, "method": "One abrupt interface between two stoichiometric slabs in vacuum, at 0 K, with the film strained to the substrate. Indices are on the axes of each space group's standard setting. Each crystal was relaxed beforehand in r²SCAN+rVV10 in VASP. The learned potential PET-MAD ranked its faces and endings, and with D3 chose the arrangement, and but for magnetic metals and some other magnets set the film's thinning and inner displacements and each slab's far face, which DFT holds as they are. r²SCAN+rVV10 in our DFT code (PAW, 480 eV, dipole correction) relaxed up to 6 Å on each side of the interface, and the same atoms of each slab alone, for up to three pairs of endings. The values are those of the pair with the highest work of separation less the cost of its two cuts, which is the potential's less what the bare slabs gain in DFT. Band edges are those of the unstrained bulk crystals in HSE06, plus any spin–orbit shift from r²SCAN in VASP, lined up by the atoms' potentials in each slab's middle, and followed to the interface along any field there.", "check_against_measurements": {"summary": "The barriers were compared with published measurements on 249 pairs, whatever face was measured and with a pair's two barriers related by its measured gap, and were 0.45 eV off for electrons and 0.53 for holes (root mean square), with the largest misses on wide gaps. Their differences between two substrates under one metal beat predicting none, though for electrons only narrowly without the gaps of over 5 eV, but those between two metals on one substrate didn't: they were 0.44 eV off against 0.38, though 70% of those measured at 0.2 eV or more had the right sign. The works were compared with those of 62 pairs, mostly from liquid drops on ceramics or glass and then raised by 28% (the median by which the solid metals' calculated surface energies exceed their liquids' measured surface tensions), and were 0.76 J/m² too high on average, most of all on nitrides, SiC and diamond, and their differences were worse than predicting none (1.04 against 0.54 J/m²). The dipole is unchecked. Where two metals' barriers were calculated to differ by 0.65 eV or more, the measured difference was typically a third of that, so a ranking of metals is the calculation's, and may not hold in real contacts. The 25 electron barriers that were calculated at 0.6 eV or less, with 1.5 eV or more for holes, were 0.5 eV too low on average. About a fifth of the library was added after this comparison: most of its magnets, ordered alloys and semimetals, every crystal of over 24 atoms, and those with Pr, Nd or a noble gas. Eleven electron barriers with those metals, seven of them Cr's, were then 0.77 eV off, or 0.43 without Cr on BN, which was 2.2 eV too low. Three more were stopped unfinished.", "properties": {"electron barrier": {"bar": "missed, with an error in a change of substrate of 0.63 eV, against a bar of 0.40 and 1.31 for predicting no change", "least_change_taken_as_resolved": "0.65 eV"}, "hole barrier": {"bar": "missed, with an error in a change of substrate of 0.80 eV, against a bar of 0.40 and 1.71 for predicting no change", "least_change_taken_as_resolved": "0.8 eV"}}, "failed": {"a barrier's change between two metals on one substrate": "an error of 0.44 eV, against a bar of 0.40 and 0.38 for predicting no change", "work of separation": "an error in a change of 1.04 J/m², against a bar of 0.45 and 0.54 for predicting no change"}}, "known_limit": "Against measurements of liquid metals on crystals with a gap, this method's works of separation did worse than predicting no change. They are those of ideal, clean faces, and can be many times the measured ones, above all on diamond, SiC and nitrides.", "warnings": ["Only those faces of La₂SiO₅ that have small cells were tried, so it may have one of lower energy.", "Nothing tests how far the two crystals would react in time, or whether this interface could be grown. Other faces, endings or oxygen contents can give very different values."], "substrate": {"formula": "La2SiO5", "space_group": "P2_1/c", "lattice_lengths_A": [9.279, 7.502, 7.012], "face": "(100)", "cells_in_the_ending": 1, "outer_planes_before_relaxing": "La₂O₂, O₂ at 0.4 Å, Si₂O₂ at 1.0 Å, O₄ at 2.6 Å", "on_the_relaxed_bare_face": "each element's outermost atom lies at a depth of 0.0 Å for O, 0.1 Å for La and 0.6 Å for Si", "hse06_gap_eV": 6.24, "r2scan_rvv10_gap_without_spin_orbit_coupling_eV": 5.07, "spin_orbit_coupling_included": true, "bare_ionisation_energy_eV": 6.05, "bare_electron_affinity_eV": -0.2}, "film": {"formula": "Fe2B", "space_group": "I4/mcm", "lattice_lengths_A": [5.081, 5.081, 4.226], "face": "(001)", "cells_in_the_ending": 1, "outer_planes_before_relaxing": "B₂, Fe₄ at 1.1 Å, B₂ at 2.1 Å", "on_the_relaxed_bare_face": "each element's outermost atom lies at a depth of 0.0 Å for B and 0.7 Å for Fe", "note": "The lattice lengths are the unstrained crystal's, and the bare levels the strained film's.", "bare_work_function_eV": 5.46}, "fit": "2 cells of Fe₂B(001) on 1 of La₂SiO₅(100), with [110] along [001], in 52.6 Å² and 168 atoms; the film is strained by +4.4% and −2.4% in the plane and −1.1% along its normal", "values": {"electron_barrier_eV": 2.2, "hole_barrier_eV": 4.05, "work_of_separation_J_per_m2": 1.39, "shortest_distance_across_A": 1.44, "interface_dipole_eV": 3.46}, "standard_errors": {"work_of_separation_J_per_m2": 0.14, "electron_barrier_eV": 0.15, "hole_barrier_eV": 0.15, "interface_dipole_eV": 0.26, "shortest_distance_across_A": 0.01}, "definitions": {"electron_barrier_eV": "The substrate's conduction edge less the Fermi level.", "hole_barrier_eV": "The Fermi level less the substrate's valence edge.", "work_of_separation_J_per_m2": "The energy to part the interface into two relaxed slabs, with the film still strained.", "shortest_distance_across_A": "The shortest distance between an atom of the substrate and one of the film.", "interface_dipole_eV": "How far joining raises the film's levels against the substrate's, from where a common vacuum level puts them.", "standard_errors": "Rough allowances for tied endings, a field in a slab, charge in r²SCAN's bands or a semimetal's gap on the k-mesh. They aren't statistical, and leave out the method's own error."}, "search": ["the learned potential PET-MAD, with D3's dispersion, relaxed 30 placings of 3 pairs of endings, and has a work of separation of 1.28 J/m² for this one", "La₂SiO₅ ends, before relaxing and in one cell of its face, in La₂O₂, O₂ at 0.4 Å, Si₂O₂ at 1.0 Å, O₄ at 2.6 Å", "Fe₂B ends, before relaxing and in one cell of its face, in B₂, Fe₄ at 1.1 Å, B₂ at 2.1 Å", "the potential has no spin, and was given Cr in place of Fe", "in the search, ferromagnetic Fe₂B kept its bulk's structure throughout"], "other_endings": ["in the same DFT with Fe₂B ending in B, Fe₄ at 1.1 Å, B₂ at 2.1 Å (the cut goes through a plane of B₂, and leaves it partly filled, with B), which ranks 0.64 J/m² behind: electron barrier 2.50 eV, hole barrier 3.75 eV, dipole +2.94 eV and work of separation 1.10 J/m², with a bare work function of 5.24 eV for Fe₂B and B–O nearest across (its joined cell's furthest atom, of O, moved 0.99 Å)", "in the same DFT with Fe₂B ending in Fe₄, B₂ at 1.1 Å, Fe₄ at 2.1 Å, which ranks 0.91 J/m² behind: electron barrier 1.94 eV, hole barrier 4.30 eV, dipole +2.98 eV and work of separation 1.20 J/m², with a bare work function of 4.72 eV for Fe₂B and Fe–O nearest across (its joined cell's furthest atom, of Fe, moved 0.36 Å)", "another pair of endings ties with the first, in this ranking or in the potential's alone, so its values could have come first"], "bonding": "shortest distance across 1.44 Å (B–O, the film's atom first); contacts within 1.17 times their covalent radii and 0.7 Å of both atoms' shortest: B–O 3.8 per nm² at 1.44 Å, B–La 3.8 per nm² at 2.71 Å, Fe–La 3.8 per nm² at 3.33–3.34 Å", "structure": {"cell_A": [[7.012, 0.0, 0.0], [0.0, 7.502, 0.0], [0.0, 0.0, 51.2]], "symbols": "O O La La O O Si Si O O O O O O La La La La O O O O O O Si Si O O La La O O O O La La O O Si Si O O O O O O La La La La O O O O O O Si Si O O La La O O O O La La O O Si Si O O O O O O La La La La O O O O O O Si Si O O La La O O Fe Fe Fe Fe B B Fe Fe Fe Fe B B Fe Fe Fe Fe B B Fe Fe Fe Fe B B Fe Fe Fe Fe B B Fe Fe Fe Fe B B Fe Fe Fe Fe B B Fe Fe Fe Fe B B Fe Fe Fe Fe B B Fe Fe Fe Fe B B Fe Fe Fe Fe B B Fe Fe Fe Fe B B", "substrate_atoms": 96, "positions_from_the_learned_potential_A": [[3.19, 2.06, 6.74], [6.69, 1.68, 6.75], [3.08, 4.42, 6.72], [6.58, 6.83, 6.72], [5.38, 4.18, 6.7], [1.88, 7.06, 6.7], [3.0, 0.57, 7.33], [6.5, 3.17, 7.34], [0.81, 4.18, 7.37], [4.32, 7.07, 7.37], [2.75, 0.82, 8.98], [6.26, 2.93, 8.98], [3.13, 4.63, 8.97], [6.64, 6.61, 8.97], [0.79, 4.69, 9.86], [4.3, 6.56, 9.86], [4.02, 2.74, 10.1], [0.52, 1.01, 10.1], [1.76, 2.82, 10.99], [5.26, 0.93, 10.98], [2.02, 6.49, 11.05], [5.53, 4.76, 11.05], [4.12, 3.22, 12.57], [0.61, 0.53, 12.57], [1.83, 6.92, 12.62], [5.33, 4.34, 12.62], [6.6, 3.47, 13.2], [3.09, 0.28, 13.2], [1.92, 2.6, 13.41], [5.43, 1.15, 13.41], [1.59, 5.65, 13.57], [5.09, 5.61, 13.57], [0.29, 1.86, 15.2], [3.79, 1.89, 15.2], [6.96, 4.91, 15.36], [3.46, 6.35, 15.36], [2.29, 4.03, 15.58], [5.79, 7.22, 15.58], [0.05, 0.58, 16.16], [3.55, 3.17, 16.16], [4.77, 4.28, 16.21], [1.26, 6.97, 16.21], [6.86, 0.99, 17.73], [3.36, 2.76, 17.73], [0.12, 4.7, 17.79], [3.62, 6.55, 17.79], [4.86, 4.69, 18.68], [1.36, 6.57, 18.68], [1.06, 2.82, 18.89], [4.57, 0.94, 18.89], [5.81, 2.8, 19.78], [2.3, 0.95, 19.78], [6.07, 6.51, 19.83], [2.57, 4.74, 19.83], [1.16, 3.22, 21.36], [4.66, 0.53, 21.36], [5.88, 6.92, 21.41], [2.37, 4.34, 21.41], [3.64, 3.47, 21.99], [0.13, 0.28, 21.99], [5.97, 2.6, 22.21], [2.47, 1.15, 22.21], [5.64, 5.65, 22.37], [2.13, 5.61, 22.37], [4.34, 1.86, 24.0], [0.83, 1.89, 24.0], [4.0, 4.91, 24.16], [0.5, 6.35, 24.16], [6.34, 4.03, 24.37], [2.83, 7.22, 24.37], [4.1, 0.58, 24.95], [0.59, 3.17, 24.95], [1.8, 4.28, 25.0], [5.31, 6.97, 25.0], [3.91, 0.98, 26.53], [0.4, 2.77, 26.53], [4.16, 4.7, 26.56], [0.67, 6.54, 26.56], [1.85, 4.68, 27.49], [5.35, 6.56, 27.46], [5.14, 2.84, 27.69], [1.63, 0.91, 27.69], [2.92, 2.79, 28.47], [6.4, 0.95, 28.46], [3.14, 6.15, 28.87], [6.59, 5.09, 28.85], [5.28, 3.3, 30.14], [1.71, 0.39, 30.12], [3.0, 6.91, 30.33], [6.52, 4.34, 30.32], [0.84, 3.46, 30.43], [4.26, 0.39, 30.47], [3.04, 3.15, 30.81], [6.49, 0.58, 30.81], [2.82, 5.74, 31.49], [6.3, 5.51, 31.48], [2.13, 0.01, 44.5], [3.29, 3.76, 44.5], [0.95, 5.01, 44.5], [4.46, 6.25, 44.5], [2.71, 1.88, 43.45], [2.71, 5.63, 43.45], [2.13, 3.76, 42.41], [3.29, 0.01, 42.41], [4.46, 5.01, 42.41], [0.95, 6.25, 42.41], [2.71, 5.63, 41.36], [2.71, 1.88, 41.36], [2.13, 0.01, 40.32], [3.29, 3.76, 40.32], [0.95, 5.01, 40.32], [4.46, 6.25, 40.32], [6.21, 5.63, 39.27], [2.71, 5.63, 39.27], [2.13, 3.76, 38.23], [3.29, 0.01, 38.23], [4.46, 5.01, 38.23], [0.95, 6.25, 38.23], [2.71, 5.63, 37.18], [6.21, 5.63, 37.18], [2.13, 0.01, 36.14], [3.29, 3.76, 36.14], [0.95, 5.01, 36.14], [4.46, 6.25, 36.14], [6.21, 5.63, 35.09], [2.71, 5.63, 35.09], [2.13, 3.76, 34.05], [3.29, 0.01, 34.05], [4.46, 5.01, 34.05], [0.95, 6.25, 34.05], [2.71, 5.63, 33.0], [6.21, 5.63, 33.0], [5.63, 3.76, 44.5], [6.8, 0.01, 44.5], [4.46, 1.26, 44.5], [0.95, 2.5, 44.5], [6.21, 5.63, 43.45], [6.21, 1.88, 43.45], [5.63, 0.01, 42.41], [6.8, 3.76, 42.41], [0.95, 1.26, 42.41], [4.46, 2.5, 42.41], [6.21, 1.88, 41.36], [6.21, 5.63, 41.36], [5.63, 3.76, 40.32], [6.8, 0.01, 40.32], [4.46, 1.26, 40.32], [0.95, 2.5, 40.32], [2.71, 1.88, 39.27], [6.21, 1.88, 39.27], [5.63, 0.01, 38.23], [6.8, 3.76, 38.23], [0.95, 1.26, 38.23], [4.46, 2.5, 38.23], [6.21, 1.88, 37.18], [2.71, 1.88, 37.18], [5.63, 3.76, 36.14], [6.8, 0.01, 36.14], [4.46, 1.26, 36.14], [0.95, 2.5, 36.14], [2.71, 1.88, 35.09], [6.21, 1.88, 35.09], [5.63, 0.01, 34.05], [6.8, 3.76, 34.05], [0.95, 1.26, 34.05], [4.46, 2.5, 34.05], [6.21, 1.88, 33.0], [2.71, 1.88, 33.0]], "relaxed_positions_A": [[3.19, 2.06, 6.74], [6.69, 1.68, 6.75], [3.08, 4.42, 6.72], [6.58, 6.83, 6.72], [5.38, 4.18, 6.7], [1.88, 7.06, 6.7], [3.0, 0.57, 7.33], [6.5, 3.17, 7.34], [0.81, 4.18, 7.37], [4.32, 7.07, 7.37], [2.75, 0.82, 8.98], [6.26, 2.93, 8.98], [3.13, 4.63, 8.97], [6.64, 6.61, 8.97], [0.79, 4.69, 9.86], [4.3, 6.56, 9.86], [4.02, 2.74, 10.1], [0.52, 1.01, 10.1], [1.76, 2.82, 10.99], [5.26, 0.93, 10.98], [2.02, 6.49, 11.05], [5.53, 4.76, 11.05], [4.12, 3.22, 12.57], [0.61, 0.53, 12.57], [1.83, 6.92, 12.62], [5.33, 4.34, 12.62], [6.6, 3.47, 13.2], [3.09, 0.28, 13.2], [1.92, 2.6, 13.41], [5.43, 1.15, 13.41], [1.59, 5.65, 13.57], [5.09, 5.61, 13.57], [0.29, 1.86, 15.2], [3.79, 1.89, 15.2], [6.96, 4.91, 15.36], [3.46, 6.35, 15.36], [2.29, 4.03, 15.58], [5.79, 7.22, 15.58], [0.05, 0.58, 16.16], [3.55, 3.17, 16.16], [4.77, 4.28, 16.21], [1.26, 6.97, 16.21], [6.86, 0.99, 17.73], [3.36, 2.76, 17.73], [0.12, 4.7, 17.79], [3.62, 6.55, 17.79], [4.86, 4.69, 18.68], [1.36, 6.57, 18.68], [1.06, 2.82, 18.89], [4.57, 0.94, 18.89], [5.81, 2.8, 19.78], [2.3, 0.95, 19.78], [6.07, 6.51, 19.83], [2.57, 4.74, 19.83], [1.16, 3.22, 21.36], [4.66, 0.53, 21.36], [5.88, 6.92, 21.41], [2.37, 4.34, 21.41], [3.64, 3.47, 21.99], [0.13, 0.28, 21.99], [5.97, 2.6, 22.21], [2.47, 1.15, 22.21], [5.64, 5.65, 22.37], [2.13, 5.61, 22.37], [4.34, 1.86, 24.0], [0.83, 1.89, 24.0], [4.0, 4.91, 24.16], [0.5, 6.35, 24.16], [6.34, 4.03, 24.37], [2.83, 7.22, 24.37], [4.1, 0.58, 24.95], [0.59, 3.17, 24.95], [1.8, 4.28, 25.0], [5.31, 6.97, 25.0], [3.91, 0.98, 26.53], [0.4, 2.77, 26.54], [4.17, 4.7, 26.58], [0.67, 6.55, 26.58], [1.88, 4.68, 27.47], [5.39, 6.57, 27.47], [5.13, 2.83, 27.7], [1.63, 0.92, 27.7], [2.89, 2.8, 28.5], [6.39, 0.94, 28.5], [3.11, 6.37, 28.77], [6.61, 4.88, 28.76], [5.23, 3.25, 30.2], [1.72, 0.5, 30.2], [3.0, 6.98, 30.29], [6.51, 4.28, 30.28], [0.74, 3.3, 30.57], [4.24, 0.46, 30.57], [3.0, 2.81, 30.9], [6.5, 0.95, 30.9], [2.81, 5.71, 31.33], [6.31, 5.55, 31.33], [2.12, 0.01, 44.49], [3.28, 3.76, 44.49], [0.95, 5.01, 44.49], [4.45, 6.25, 44.49], [2.7, 1.88, 43.44], [2.7, 5.63, 43.44], [2.12, 3.76, 42.4], [3.28, 0.01, 42.4], [4.45, 5.01, 42.4], [0.95, 6.25, 42.4], [2.7, 5.63, 41.35], [2.7, 1.88, 41.35], [2.12, 0.01, 40.31], [3.28, 3.76, 40.31], [0.95, 5.01, 40.31], [4.45, 6.25, 40.31], [6.21, 5.63, 39.26], [2.7, 5.63, 39.26], [2.12, 3.76, 38.22], [3.28, 0.01, 38.22], [4.45, 5.01, 38.22], [0.95, 6.25, 38.22], [2.7, 5.63, 37.16], [6.21, 5.63, 37.16], [2.13, -0.01, 36.11], [3.28, 3.77, 36.12], [0.95, 5.0, 36.12], [4.46, 6.26, 36.12], [6.22, 5.63, 35.15], [2.71, 5.64, 35.15], [2.19, 3.85, 33.97], [3.26, -0.07, 33.94], [4.46, 5.08, 33.94], [0.96, 6.18, 33.94], [2.73, 5.66, 32.77], [6.24, 5.6, 32.77], [5.63, 3.76, 44.49], [6.79, 0.01, 44.49], [4.45, 1.26, 44.49], [0.95, 2.5, 44.49], [6.21, 5.63, 43.44], [6.21, 1.88, 43.44], [5.63, 0.01, 42.4], [6.79, 3.76, 42.4], [0.95, 1.26, 42.4], [4.45, 2.5, 42.4], [6.21, 1.88, 41.35], [6.21, 5.63, 41.35], [5.63, 3.76, 40.31], [6.79, 0.01, 40.31], [4.45, 1.26, 40.31], [0.95, 2.5, 40.31], [2.7, 1.88, 39.26], [6.21, 1.88, 39.26], [5.63, 0.01, 38.22], [6.79, 3.76, 38.22], [0.95, 1.26, 38.22], [4.45, 2.5, 38.22], [6.21, 1.88, 37.16], [2.7, 1.88, 37.16], [5.64, 3.77, 36.11], [6.78, -0.01, 36.12], [4.46, 1.23, 36.13], [0.95, 2.54, 36.13], [2.7, 1.88, 35.19], [6.21, 1.88, 35.19], [5.69, -0.09, 33.97], [6.76, 3.83, 33.94], [0.95, 1.24, 34.06], [4.45, 2.52, 34.06], [6.19, 1.89, 33.43], [2.69, 1.87, 33.43]], "largest_force_eV_per_A": 0.066}, "run_times": ["structure search with the learned potential PET-MAD and D3 (168 atoms): 441 s on 16 vCPUs (AMD EPYC).", "r²SCAN+rVV10 potentials and edges of a bulk crystal in our DFT code (32 atoms): 19 s on 16 vCPUs (Intel Xeon).", "HSE06 band edges of a bulk crystal in our DFT code (32 atoms): 12 s on 60 vCPUs (AMD EPYC).", "r²SCAN+rVV10 relaxation of a slab in our DFT code, 8 runs (72 to 168 atoms): 80 to 2,395 s each on 16 vCPUs (AMD EPYC).", "r²SCAN+rVV10 single point of a slab in our DFT code, 3 runs (168 atoms): 348 to 757 s each on 60 vCPUs (Intel Xeon).", "r²SCAN+rVV10 single point of a slab in our DFT code, 4 runs (72 to 96 atoms): 129 to 238 s each on 16 vCPUs (AMD EPYC, Intel Xeon)."]}